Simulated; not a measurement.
{"formula": "Sc2Ru3Sn", "space_group": "P-3m1", "property": "Bader charges", "method": {"name": "r²SCAN, with Bader's analysis of the density", "program": "our DFT code", "known_error": "In our tests on over 100 crystals, our DFT code's and VASP's mean charges of an element differed by 0.01 e in the median, and by about 0.3 e at most, in perchlorates, where our DFT code's match a calculation with all the electrons."}, "notes": ["Sites are numbered by element in the order of the structure's list, and are given only where an element's atoms differ by 0.05 e or more.", "A Bader charge is not an oxidation state: in a salt it's usually smaller, and in an alloy it also counts how the atoms share the space.", "Our own script averages the atoms' charges, and gives any maximum of the density on a bond between two like atoms of a non-metal or metalloid to those atoms.", "Electrons between the atoms, as in an electride, count as an atom's unless the density has a maximum there.", "The values leave out spin–orbit coupling."], "values": {"mean_charges_e": {"Sc": 1.52, "Ru": -1.11, "Sn": 0.28}, "charges_of_unlike_sites_e": {"Ru1": -1.15, "Ru2": -1.09}, "mean_basin_volumes_Å3": {"Sc": 9.8, "Ru": 20.3, "Sn": 17.0}}, "structure": {"cell": {"a": 4.55, "c": 5.432}, "sites": [["Sc", "2d", "1/3", "2/3", 0.1696], ["Ru", "1a", 0, 0, 0], ["Ru", "2d", "1/3", "2/3", 0.6676], ["Sn", "1b", 0, 0, 0.5]], "relaxed_in": "r²SCAN", "starting_structure": "a guess, made by putting other elements into another crystal's structure, and relaxing or resizing it with learned potentials"}, "ground_state": {"method": "r²SCAN", "program": "our DFT code", "energy_above_hull_meV_per_atom": 0, "magnetic_order": "none"}, "run_times": {"this_property": ["Our DFT code, r²SCAN single point with Bader charges (6 atoms, 972 k-points): 18 s on 4 vCPUs (AMD EPYC)."]}}